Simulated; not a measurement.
{"material": "Fm-3m MgO(100) on Pnma SnS(100)", "family": "junctions of semiconductors and insulators", "design": {"substrate": "SnS", "film": "MgO", "fit": 1}, "method": "One abrupt interface between two stoichiometric slabs in vacuum, at 0 K, with the film strained to the substrate. Indices are on the axes of each space group's standard setting. Each crystal was relaxed beforehand in r²SCAN+rVV10 in VASP. The learned potential PET-MAD ranked its faces and endings, and with D3 chose the arrangement, and but for magnetic metals and some other magnets set the film's thinning and inner displacements and each slab's far face, which DFT holds as they are. r²SCAN+rVV10 in our DFT code (PAW, 480 eV, dipole correction) relaxed up to 6 Å on each side of the interface, and the same atoms of each slab alone, for up to three pairs of endings. The values are those of the pair with the highest work of separation less the cost of its two cuts, which is the potential's less what the bare slabs gain in DFT. Band edges are those of the unstrained bulk crystals in HSE06, plus any spin–orbit shift from r²SCAN in VASP, lined up by the atoms' potentials in each slab's middle, and followed to the interface along any field there.", "check_against_measurements": {"summary": "The valence offsets were compared with published measurements on 103 pairs, whatever face was measured, and the conduction offsets on 40, many of them derived from measured gaps. They were 0.91 and 0.93 eV off (root mean square). Half of the valence offsets were within 0.38 eV, but 19 missed by over 1 eV, and the worst by 3.9 eV. Sorted afterwards, those with a face that is said to be made neutral by a partly filled plane, or with a warning of a field, did no better than predicting no change, and those with a gap of over 6 eV were about 1.2 eV off. The work and the dipole are unchecked. About a fifth of the library was added after this comparison: most of its magnets, ordered alloys and semimetals, every crystal of over 24 atoms, and those with Pr, Nd or a noble gas.", "properties": {"valence offset": {"bar": "missed, with a mean error in a change of 0.92 eV, against a bar of 0.35 and 1.76 for predicting no change", "least_change_taken_as_resolved": "0.95 eV"}, "conduction offset": {"bar": "missed, with a mean error in a change of 0.70 eV, against a bar of 0.35 and 1.42 for predicting no change", "least_change_taken_as_resolved": "0.95 eV"}}}, "known_limit": "Our DFT code often warns that a k-mesh, which is shifted off Γ, lacks the crystal's symmetry. For 107 bulk crystals with that warning, the HSE06 gaps were within 0.1 eV of VASP's. Its effect on the slabs is untested.", "warnings": ["Nothing tests how far the two crystals would react in time, or whether this interface could be grown. Other faces, endings or oxygen contents can give very different values."], "substrate": {"formula": "SnS", "space_group": "Pnma", "lattice_lengths_A": [11.164, 3.962, 4.426], "face": "(100)", "cells_in_the_ending": 1, "outer_planes_before_relaxing": "Sn, S at 0.3 Å, S at 2.6 Å, Sn at 2.9 Å", "on_the_relaxed_bare_face": "each element's outermost atom lies at a depth of 0.0 Å for Sn and 0.4 Å for S", "hse06_gap_eV": 1.23, "r2scan_rvv10_gap_without_spin_orbit_coupling_eV": 1.05, "spin_orbit_coupling_included": true, "bare_ionisation_energy_eV": 4.74, "bare_electron_affinity_eV": 3.51}, "film": {"formula": "MgO", "space_group": "Fm-3m", "lattice_lengths_A": [4.185, 4.185, 4.185], "face": "(100)", "cells_in_the_ending": 1, "outer_planes_before_relaxing": "MgO, MgO at 2.1 Å", "on_the_relaxed_bare_face": "each element's outermost atom lies at a depth of 0.0 Å for O and 0.0 Å for Mg", "note": "The lattice lengths are the unstrained crystal's, and the bare levels the strained film's.", "hse06_gap_eV": 6.69, "r2scan_rvv10_gap_without_spin_orbit_coupling_eV": 5.78, "spin_orbit_coupling_included": false, "bare_ionisation_energy_eV": 6.29, "bare_electron_affinity_eV": -0.4}, "fit": "10 cells of MgO(100) on 5 of SnS(100), with [011] along [011], in 87.7 Å² and 260 atoms; the film is strained by +4.7% and −4.3% in the plane and +0.4% along its normal", "values": {"valence_offset_eV": -1.81, "conduction_offset_eV": 3.65, "work_of_separation_J_per_m2": 0.44, "shortest_distance_across_A": 3.04, "interface_dipole_eV": -0.26, "alignment": "straddling (type I), with the lower conduction edge in SnS and the higher valence edge in SnS"}, "standard_errors": {}, "definitions": {"valence_offset_eV": "The film's valence edge less the substrate's.", "conduction_offset_eV": "The film's conduction edge less the substrate's.", "work_of_separation_J_per_m2": "The energy to part the interface into two relaxed slabs, with the film still strained.", "shortest_distance_across_A": "The shortest distance between an atom of the substrate and one of the film.", "interface_dipole_eV": "How far joining raises the film's levels against the substrate's, from where a common vacuum level puts them."}, "search": ["the learned potential PET-MAD, with D3's dispersion, relaxed 32 placings, and has a work of separation of 0.61 J/m² for this one", "SnS ends, before relaxing and in one cell of its face, in Sn, S at 0.3 Å, S at 2.6 Å, Sn at 2.9 Å", "MgO ends, before relaxing and in one cell of its face, in MgO, MgO at 2.1 Å"], "other_endings": [], "bonding": "shortest distance across 3.04 Å (Mg–Sn, the film's atom first); contacts within 1.17 times their covalent radii and 0.7 Å of both atoms' shortest: Mg–Sn 4.6 per nm² at 3.04–3.20 Å", "structure": {"cell_A": [[3.962, 4.426, 0.0], [-11.887, 8.852, 0.0], [0.0, 0.0, 53.76]], "symbols": "Sn S S Sn Sn S S Sn Sn S S Sn Sn S S Sn Sn S S Sn Sn S S Sn Sn S S Sn Sn S S Sn Sn S S Sn Sn S S Sn Sn S S Sn Sn S S Sn Sn S S Sn Sn S S Sn Sn S S Sn Sn S S Sn Sn S S Sn Sn S S Sn Sn S S Sn Sn S S Sn Mg O Mg O Mg O Mg O Mg O Mg O Mg O Mg O Mg O Mg O Mg O Mg O Mg O Mg O Mg O Mg O Mg O Mg O Mg O Mg O Mg O Mg O Mg O Mg O Mg O Mg O Mg O Mg O Mg O Mg O Mg O Mg O Mg O Mg O Mg O Mg O Mg O Mg O Mg O Mg O Mg O Mg O Mg O Mg O Mg O Mg O Mg O Mg O Mg O Mg O Mg O Mg O Mg O Mg O Mg O Mg O Mg O Mg O Mg O Mg O Mg O Mg O Mg O Mg O Mg O Mg O Mg O Mg O Mg O Mg O Mg O Mg O Mg O Mg O Mg O Mg O Mg O Mg O Mg O Mg O Mg O Mg O Mg O Mg O Mg O Mg O Mg O Mg O Mg O Mg O", "substrate_atoms": 80, "positions_from_the_learned_potential_A": [[-8.92, 8.39, 7.18], [-6.94, 11.09, 7.54], [-8.92, 8.86, 9.75], [-6.94, 10.59, 10.09], [-8.91, 7.2, 12.79], [-6.93, 8.92, 13.14], [-8.91, 6.71, 15.38], [-6.93, 9.41, 15.73], [-8.91, 8.3, 18.37], [-6.93, 11.0, 18.72], [-8.91, 8.78, 20.96], [-6.93, 10.51, 21.31], [-8.88, 7.07, 24.05], [-6.91, 8.87, 24.34], [-4.91, 10.98, 26.66], [-6.94, 9.27, 26.86], [-4.96, 3.97, 7.18], [-2.98, 6.66, 7.54], [-4.96, 4.43, 9.75], [-2.98, 6.16, 10.09], [-0.99, 7.2, 12.79], [-2.97, 4.5, 13.14], [-0.99, 6.71, 15.38], [-2.97, 4.98, 15.73], [-4.95, 3.87, 18.37], [-2.97, 6.57, 18.72], [-4.95, 4.36, 20.96], [-2.97, 6.08, 21.31], [-0.93, 7.14, 23.96], [-2.93, 4.45, 24.28], [-0.91, 6.61, 26.56], [-2.96, 4.96, 26.8], [-4.96, 8.39, 7.18], [-6.94, 6.66, 7.54], [-4.96, 8.86, 9.75], [-6.94, 6.16, 10.09], [-4.95, 7.2, 12.79], [-2.97, 8.92, 13.14], [-4.95, 6.71, 15.38], [-2.97, 9.41, 15.73], [-4.95, 8.3, 18.37], [-6.93, 6.57, 18.72], [-4.95, 8.78, 20.96], [-6.93, 6.08, 21.31], [-4.84, 7.22, 24.02], [-2.8, 9.01, 24.29], [-4.6, 7.03, 26.7], [-3.0, 9.14, 26.84], [2.97, 3.97, 7.18], [0.99, 2.23, 7.54], [2.96, 4.43, 9.75], [0.98, 1.74, 10.09], [-8.91, 11.62, 12.79], [-10.9, 8.92, 13.14], [-8.91, 11.13, 15.38], [-10.9, 9.41, 15.73], [2.97, 3.87, 18.37], [0.99, 2.14, 18.72], [2.97, 4.36, 20.96], [0.99, 1.66, 21.31], [-8.94, 11.44, 24.03], [-10.92, 8.78, 24.34], [-8.97, 10.97, 26.66], [-10.94, 9.2, 26.86], [-1.0, 3.97, 7.18], [-2.98, 2.23, 7.54], [-1.0, 4.43, 9.75], [0.98, 6.16, 10.09], [-0.99, 2.77, 12.79], [0.99, 4.5, 13.14], [-0.99, 2.28, 15.38], [0.99, 4.98, 15.73], [-0.99, 3.87, 18.37], [0.99, 6.57, 18.72], [-0.99, 4.36, 20.96], [0.99, 6.08, 21.31], [-1.03, 2.59, 24.02], [0.94, 4.3, 24.31], [-1.09, 2.03, 26.65], [0.91, 4.74, 26.83], [0.54, 3.76, 46.56], [2.72, 3.98, 46.58], [2.72, 3.98, 44.47], [0.53, 3.76, 44.45], [-10.96, 8.63, 42.38], [2.72, 3.98, 42.36], [2.72, 3.98, 40.27], [-8.97, 10.84, 40.27], [0.54, 3.76, 38.17], [2.72, 3.98, 38.17], [2.72, 3.98, 36.07], [-1.44, 1.55, 36.07], [0.54, 3.76, 33.97], [2.72, 3.98, 33.99], [2.72, 3.99, 31.86], [0.54, 3.77, 31.9], [0.55, 3.77, 29.78], [2.72, 4.0, 29.79], [-8.97, 10.84, 46.56], [-6.79, 11.06, 46.58], [-6.79, 11.06, 44.47], [-8.98, 10.84, 44.45], [-8.58, 6.86, 42.38], [-6.79, 11.06, 42.36], [-6.79, 11.06, 40.27], [-6.59, 9.07, 40.27], [-8.97, 10.84, 38.17], [-6.79, 11.06, 38.17], [-6.79, 11.06, 36.07], [-10.95, 8.63, 36.07], [-8.97, 10.84, 33.96], [-6.8, 11.06, 33.99], [-6.8, 11.06, 31.86], [-8.97, 10.84, 31.89], [-8.97, 10.85, 29.71], [-6.81, 11.05, 29.79], [-6.59, 9.07, 46.56], [-4.42, 9.29, 46.58], [-4.41, 9.29, 44.47], [-6.6, 9.07, 44.45], [-6.2, 5.09, 42.38], [-4.42, 9.29, 42.36], [-4.42, 9.29, 40.27], [-4.22, 7.3, 40.27], [-6.59, 9.07, 38.17], [-4.42, 9.29, 38.17], [-4.42, 9.29, 36.07], [-8.58, 6.86, 36.07], [-6.6, 9.07, 33.96], [-4.42, 9.29, 34.0], [-4.42, 9.29, 31.86], [-6.6, 9.07, 31.9], [-6.61, 9.05, 29.81], [-4.44, 9.28, 29.77], [-4.22, 7.3, 46.56], [-2.04, 7.52, 46.58], [-2.03, 7.52, 44.47], [-4.22, 7.3, 44.45], [-3.83, 3.32, 42.38], [-2.04, 7.52, 42.36], [-2.04, 7.52, 40.27], [-1.84, 5.53, 40.27], [-4.22, 7.3, 38.17], [-2.04, 7.52, 38.17], [-2.04, 7.52, 36.07], [-6.2, 5.09, 36.07], [-4.22, 7.3, 33.96], [-2.04, 7.52, 34.0], [-2.05, 7.52, 31.87], [-4.23, 7.3, 31.9], [-4.25, 7.29, 29.73], [-2.05, 7.51, 29.81], [-1.84, 5.53, 46.56], [0.34, 5.75, 46.58], [0.34, 5.75, 44.47], [-1.84, 5.53, 44.45], [-1.45, 1.55, 42.38], [0.34, 5.75, 42.36], [0.34, 5.75, 40.27], [0.54, 3.76, 40.27], [-1.84, 5.53, 38.17], [0.34, 5.75, 38.17], [0.34, 5.75, 36.07], [-3.82, 3.32, 36.07], [-1.84, 5.53, 33.97], [0.34, 5.76, 34.0], [0.36, 5.76, 31.87], [-1.84, 5.53, 31.91], [-1.82, 5.54, 29.81], [0.35, 5.77, 29.79], [-1.44, 1.55, 46.56], [0.74, 1.77, 46.58], [0.74, 1.77, 44.47], [-1.45, 1.55, 44.45], [-8.98, 10.84, 42.38], [0.74, 1.77, 42.36], [0.74, 1.77, 40.27], [-10.95, 8.63, 40.27], [-1.44, 1.55, 38.17], [0.74, 1.77, 38.17], [0.74, 1.77, 36.07], [0.54, 3.76, 36.07], [-1.44, 1.55, 33.97], [0.74, 1.77, 33.99], [0.75, 1.77, 31.86], [-1.44, 1.55, 31.9], [-1.41, 1.58, 29.75], [0.74, 1.78, 29.78], [-10.95, 8.63, 46.56], [-8.77, 8.85, 46.58], [-8.77, 8.85, 44.47], [-10.96, 8.63, 44.45], [-6.6, 9.07, 42.38], [-8.77, 8.85, 42.36], [-8.77, 8.85, 40.27], [-8.58, 6.86, 40.27], [-10.95, 8.63, 38.17], [-8.77, 8.85, 38.17], [-8.77, 8.85, 36.07], [-8.97, 10.84, 36.07], [-10.95, 8.63, 33.96], [-8.78, 8.85, 33.99], [-8.78, 8.85, 31.85], [-10.96, 8.63, 31.9], [-10.95, 8.62, 29.8], [-8.79, 8.85, 29.78], [-8.57, 6.86, 46.56], [-6.4, 7.08, 46.58], [-6.39, 7.08, 44.47], [-8.58, 6.86, 44.45], [-4.22, 7.3, 42.38], [-6.4, 7.08, 42.36], [-6.4, 7.08, 40.27], [-6.2, 5.09, 40.27], [-8.58, 6.86, 38.17], [-6.4, 7.08, 38.17], [-6.4, 7.08, 36.07], [-6.59, 9.07, 36.07], [-8.58, 6.86, 33.96], [-6.4, 7.08, 34.0], [-6.41, 7.07, 31.87], [-8.59, 6.85, 31.89], [-8.59, 6.85, 29.69], [-6.42, 7.06, 29.81], [-6.2, 5.09, 46.56], [-4.02, 5.31, 46.58], [-4.01, 5.31, 44.47], [-6.2, 5.09, 44.45], [-1.84, 5.53, 42.38], [-4.02, 5.31, 42.36], [-4.02, 5.31, 40.27], [-3.82, 3.32, 40.27], [-6.2, 5.09, 38.17], [-4.02, 5.31, 38.17], [-4.02, 5.31, 36.07], [-4.22, 7.3, 36.07], [-6.2, 5.09, 33.97], [-4.02, 5.31, 34.0], [-4.02, 5.31, 31.87], [-6.21, 5.08, 31.91], [-6.19, 5.08, 29.8], [-4.04, 5.3, 29.8], [-3.82, 3.32, 46.56], [-1.64, 3.54, 46.58], [-1.64, 3.54, 44.47], [-3.82, 3.32, 44.45], [0.53, 3.76, 42.38], [-1.64, 3.54, 42.36], [-1.64, 3.54, 40.27], [-1.44, 1.55, 40.27], [-3.82, 3.32, 38.17], [-1.64, 3.54, 38.17], [-1.64, 3.54, 36.07], [-1.84, 5.53, 36.07], [-3.82, 3.32, 33.97], [-1.64, 3.54, 34.0], [-1.64, 3.54, 31.87], [-3.82, 3.32, 31.9], [-3.81, 3.32, 29.77], [-1.64, 3.56, 29.81]], "relaxed_positions_A": [[-8.92, 8.39, 7.18], [-6.94, 11.09, 7.54], [-8.92, 8.86, 9.75], [-6.94, 10.59, 10.09], [-8.91, 7.2, 12.79], [-6.93, 8.92, 13.14], [-8.91, 6.71, 15.38], [-6.93, 9.41, 15.73], [-8.91, 8.3, 18.37], [-6.93, 11.0, 18.72], [-8.91, 8.78, 20.96], [-6.93, 10.51, 21.31], [-8.92, 7.15, 24.0], [-6.95, 8.91, 24.3], [-4.96, 11.04, 26.58], [-7.0, 9.36, 26.85], [-4.96, 3.97, 7.18], [-2.98, 6.66, 7.54], [-4.96, 4.43, 9.75], [-2.98, 6.16, 10.09], [-0.99, 7.2, 12.79], [-2.97, 4.5, 13.14], [-0.99, 6.71, 15.38], [-2.97, 4.98, 15.73], [-4.95, 3.87, 18.37], [-2.97, 6.57, 18.72], [-4.95, 4.36, 20.96], [-2.97, 6.08, 21.31], [-0.97, 7.21, 23.93], [-2.96, 4.5, 24.24], [-0.95, 6.69, 26.5], [-3.0, 5.03, 26.81], [-4.96, 8.39, 7.18], [-6.94, 6.66, 7.54], [-4.96, 8.86, 9.75], [-6.94, 6.16, 10.09], [-4.95, 7.2, 12.79], [-2.97, 8.92, 13.14], [-4.95, 6.71, 15.38], [-2.97, 9.41, 15.73], [-4.95, 8.3, 18.37], [-6.93, 6.57, 18.72], [-4.95, 8.78, 20.96], [-6.93, 6.08, 21.31], [-4.88, 7.28, 23.99], [-2.86, 9.03, 24.26], [-4.71, 7.02, 26.61], [-3.11, 9.19, 26.86], [2.97, 3.97, 7.18], [0.99, 2.23, 7.54], [2.96, 4.43, 9.75], [0.98, 1.74, 10.09], [-8.91, 11.62, 12.79], [-10.9, 8.92, 13.14], [-8.91, 11.13, 15.38], [-10.9, 9.41, 15.73], [2.97, 3.87, 18.37], [0.99, 2.14, 18.72], [2.97, 4.36, 20.96], [0.99, 1.66, 21.31], [-8.95, 11.55, 23.98], [-10.93, 8.85, 24.3], [-8.98, 11.07, 26.58], [-10.97, 9.34, 26.87], [-1.0, 3.97, 7.18], [-2.98, 2.23, 7.54], [-1.0, 4.43, 9.75], [0.98, 6.16, 10.09], [-0.99, 2.77, 12.79], [0.99, 4.5, 13.14], [-0.99, 2.28, 15.38], [0.99, 4.98, 15.73], [-0.99, 3.87, 18.37], [0.99, 6.57, 18.72], [-0.99, 4.36, 20.96], [0.99, 6.08, 21.31], [-1.03, 2.7, 23.97], [0.95, 4.41, 24.26], [-1.07, 2.17, 26.57], [0.91, 4.88, 26.84], [0.54, 3.76, 46.61], [2.72, 3.98, 46.63], [2.73, 3.98, 44.52], [0.54, 3.76, 44.5], [-10.95, 8.63, 42.42], [2.72, 3.98, 42.41], [2.72, 3.98, 40.32], [-8.97, 10.84, 40.32], [0.54, 3.76, 38.22], [2.72, 3.98, 38.22], [2.72, 3.98, 36.12], [-1.44, 1.55, 36.12], [0.55, 3.76, 34.02], [2.72, 3.98, 34.02], [2.73, 3.99, 31.91], [0.55, 3.77, 31.91], [0.55, 3.77, 29.82], [2.73, 4.0, 29.8], [-8.97, 10.84, 46.61], [-6.79, 11.06, 46.63], [-6.78, 11.06, 44.52], [-8.97, 10.84, 44.5], [-8.58, 6.86, 42.42], [-6.79, 11.06, 42.41], [-6.79, 11.06, 40.32], [-6.59, 9.07, 40.32], [-8.97, 10.84, 38.22], [-6.79, 11.06, 38.22], [-6.79, 11.06, 36.12], [-10.95, 8.63, 36.12], [-8.97, 10.84, 34.02], [-6.79, 11.06, 34.02], [-6.79, 11.06, 31.91], [-8.97, 10.84, 31.91], [-8.96, 10.86, 29.78], [-6.8, 11.05, 29.79], [-6.59, 9.07, 46.61], [-4.41, 9.29, 46.63], [-4.41, 9.29, 44.52], [-6.59, 9.07, 44.5], [-6.2, 5.09, 42.42], [-4.41, 9.29, 42.41], [-4.41, 9.29, 40.32], [-4.21, 7.3, 40.32], [-6.59, 9.07, 38.22], [-4.41, 9.29, 38.22], [-4.41, 9.29, 36.12], [-8.57, 6.86, 36.12], [-6.59, 9.07, 34.02], [-4.41, 9.29, 34.02], [-4.42, 9.29, 31.91], [-6.59, 9.07, 31.92], [-6.6, 9.05, 29.85], [-4.42, 9.28, 29.75], [-4.21, 7.3, 46.61], [-2.03, 7.52, 46.63], [-2.03, 7.52, 44.52], [-4.22, 7.3, 44.5], [-3.82, 3.32, 42.42], [-2.03, 7.52, 42.41], [-2.03, 7.52, 40.32], [-1.84, 5.53, 40.32], [-4.21, 7.3, 38.22], [-2.03, 7.52, 38.22], [-2.03, 7.52, 36.12], [-6.19, 5.09, 36.12], [-4.22, 7.3, 34.02], [-2.03, 7.52, 34.02], [-2.04, 7.52, 31.92], [-4.22, 7.3, 31.91], [-4.24, 7.29, 29.8], [-2.04, 7.52, 29.81], [-1.83, 5.53, 46.61], [0.34, 5.75, 46.63], [0.35, 5.75, 44.52], [-1.84, 5.53, 44.5], [-1.44, 1.55, 42.42], [0.34, 5.75, 42.41], [0.34, 5.75, 40.32], [0.54, 3.76, 40.32], [-1.84, 5.53, 38.22], [0.34, 5.75, 38.22], [0.34, 5.75, 36.12], [-3.82, 3.32, 36.12], [-1.83, 5.53, 34.02], [0.35, 5.75, 34.02], [0.36, 5.76, 31.92], [-1.83, 5.54, 31.93], [-1.82, 5.54, 29.86], [0.36, 5.77, 29.78], [-1.44, 1.55, 46.61], [0.74, 1.77, 46.63], [0.74, 1.77, 44.52], [-1.44, 1.55, 44.5], [-8.97, 10.84, 42.42], [0.74, 1.77, 42.41], [0.74, 1.77, 40.32], [-10.95, 8.63, 40.32], [-1.44, 1.55, 38.22], [0.74, 1.77, 38.22], [0.74, 1.77, 36.12], [0.54, 3.76, 36.12], [-1.43, 1.55, 34.02], [0.74, 1.77, 34.02], [0.75, 1.77, 31.91], [-1.43, 1.55, 31.92], [-1.41, 1.57, 29.82], [0.75, 1.77, 29.77], [-10.95, 8.63, 46.61], [-8.77, 8.85, 46.63], [-8.76, 8.85, 44.52], [-10.95, 8.63, 44.5], [-6.6, 9.07, 42.42], [-8.77, 8.85, 42.41], [-8.77, 8.85, 40.32], [-8.57, 6.86, 40.32], [-10.95, 8.63, 38.22], [-8.77, 8.85, 38.22], [-8.77, 8.85, 36.12], [-8.97, 10.84, 36.12], [-10.95, 8.63, 34.02], [-8.77, 8.85, 34.02], [-8.78, 8.85, 31.9], [-10.95, 8.63, 31.92], [-10.95, 8.62, 29.84], [-8.78, 8.85, 29.79], [-8.57, 6.86, 46.61], [-6.39, 7.08, 46.63], [-6.39, 7.08, 44.52], [-8.57, 6.86, 44.5], [-4.22, 7.3, 42.42], [-6.39, 7.08, 42.41], [-6.39, 7.08, 40.32], [-6.19, 5.09, 40.32], [-8.57, 6.86, 38.22], [-6.39, 7.08, 38.22], [-6.39, 7.08, 36.12], [-6.59, 9.07, 36.12], [-8.58, 6.86, 34.02], [-6.4, 7.08, 34.02], [-6.41, 7.07, 31.91], [-8.58, 6.85, 31.91], [-8.58, 6.86, 29.77], [-6.41, 7.07, 29.82], [-6.19, 5.09, 46.61], [-4.02, 5.31, 46.63], [-4.01, 5.31, 44.52], [-6.2, 5.09, 44.5], [-1.84, 5.53, 42.42], [-4.02, 5.31, 42.41], [-4.01, 5.31, 40.32], [-3.82, 3.32, 40.32], [-6.19, 5.09, 38.22], [-4.01, 5.31, 38.22], [-4.01, 5.31, 36.12], [-4.21, 7.3, 36.12], [-6.2, 5.09, 34.02], [-4.02, 5.31, 34.02], [-4.02, 5.31, 31.92], [-6.2, 5.08, 31.92], [-6.19, 5.08, 29.84], [-4.02, 5.31, 29.79], [-3.82, 3.32, 46.61], [-1.64, 3.54, 46.63], [-1.63, 3.54, 44.52], [-3.82, 3.32, 44.5], [0.54, 3.76, 42.42], [-1.64, 3.54, 42.41], [-1.64, 3.54, 40.32], [-1.44, 1.55, 40.32], [-3.82, 3.32, 38.22], [-1.64, 3.54, 38.22], [-1.64, 3.54, 36.12], [-1.84, 5.53, 36.12], [-3.82, 3.32, 34.02], [-1.64, 3.54, 34.02], [-1.63, 3.54, 31.92], [-3.82, 3.32, 31.92], [-3.81, 3.32, 29.81], [-1.63, 3.56, 29.82]], "largest_force_eV_per_A": 0.039}, "run_times": ["structure search with the learned potential PET-MAD and D3 (260 atoms): 289 s on 16 vCPUs (Intel Xeon).", "r²SCAN+rVV10 potentials and edges of a bulk crystal in our DFT code, 2 runs (2 to 8 atoms): 6 to 8 s each on 16 vCPUs (Intel Xeon).", "HSE06 band edges of a bulk crystal in our DFT code, 2 runs (2 to 8 atoms): 4 to 20 s each on 16 vCPUs (AMD EPYC, Intel Xeon).", "r²SCAN+rVV10 relaxation of a slab in our DFT code, 3 runs (80 to 260 atoms): 113 to 3,944 s each on 16 vCPUs (AMD EPYC, Intel Xeon).", "r²SCAN+rVV10 single point of a slab in our DFT code, 3 runs (80 to 260 atoms): 63 to 424 s each on 16 vCPUs (AMD EPYC)."]}